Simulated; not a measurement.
{"series": "Adsorption of C2H4 on monoclinic ZrO₂(-111)", "what_changes": "how the surface is ended", "about": "These values are gathered from the members' own records, and the series may have further members that aren't given here. A pair of members is compared in the methods that have both. The methods disagree on it if two put it in opposite orders, each by more than any stated margin, and it's otherwise too close to tell if one is within that margin. Signs are counted likewise. A percentage is null where the mean size is within the margin. Agreement between methods doesn't show that they're right.", "quantities": [{"quantity": "adsorption energy, in eV", "methods_and_checks": ["Plane-wave PAW DFT, with one adsorbate in a periodic slab's cell. A learned potential proposed the poses, r²SCAN+rVV10 relaxed the best, and the other functionals took its lowest structure, which they relaxed again on metals and left as it was elsewhere, so another form may be lower in them. Each value is for the lowest structure found in which the adsorbate stays whole, counted from the clean slab and the free adsorbate, and is negative for binding. A member that reacted in every start, or in effect in its lowest structure, is missing. Reactions weren't searched for and no barrier was calculated, so a member with no remark on a lower product may be only metastable too. Members can also differ in their cell, as each one's coverage shows, and unlike surfaces in their slab's thickness and in how fully they're ended."], "members": [{"member": "bare monoclinic ZrO₂(-111)", "note": "0.8 per nm²; C partly bonded to the surface's Zr at 2.94 Å", "r²SCAN+rVV10": -0.62, "rev-vdW-DF2": -0.51, "RPBE-D3": -0.51, "HSE06-D3": -0.66, "ωB97M-V": -0.65}, {"member": "fluorinated monoclinic ZrO₂(-111), with 18.0 F per nm²", "note": "0.8 per nm²; no bond to the surface; counted from a metastable form of the clean slab; its class is unchecked against measurements", "r²SCAN+rVV10": -0.48, "rev-vdW-DF2": -0.34, "RPBE-D3": -0.31, "HSE06-D3": -0.5, "ωB97M-V": -0.51}, {"member": "hydroxylated monoclinic ZrO₂(-111), with 4.5 bridging OH per nm²", "note": "0.8 per nm²; C partly bonded to the surface's Zr at 3.00 Å; its class is unchecked against measurements", "r²SCAN+rVV10": -0.56, "rev-vdW-DF2": -0.45, "RPBE-D3": -0.5, "HSE06-D3": -0.62, "ωB97M-V": -0.6}], "agreement": {"margin": 0.05, "all methods": {"on_each_member's_sign": {"agree": 3, "disagree": 0}, "on_each_pair's_order": {"agree": 2, "disagree": 0, "too_close_to_tell": 1}}, "rev-vdW-DF2 against r²SCAN+rVV10": {"on_each_member's_sign": {"agree": 3, "disagree": 0}, "on_each_pair's_order": {"agree": 3, "disagree": 0}, "mean_difference": 0.12, "mean_absolute_difference_as_percent_of_the_mean_size": 21.7, "mean_absolute_difference_in_changes_between_members_as_percent_of_their_mean_size": 21.4}, "RPBE-D3 against r²SCAN+rVV10": {"on_each_member's_sign": {"agree": 3, "disagree": 0}, "on_each_pair's_order": {"agree": 2, "disagree": 0, "too_close_to_tell": 1}, "mean_difference": 0.113, "mean_absolute_difference_as_percent_of_the_mean_size": 20.5, "mean_absolute_difference_in_changes_between_members_as_percent_of_their_mean_size": 78.6}, "HSE06-D3 against r²SCAN+rVV10": {"on_each_member's_sign": {"agree": 3, "disagree": 0}, "on_each_pair's_order": {"agree": 2, "disagree": 0, "too_close_to_tell": 1}, "mean_difference": -0.04, "mean_absolute_difference_as_percent_of_the_mean_size": 7.2, "mean_absolute_difference_in_changes_between_members_as_percent_of_their_mean_size": 28.6}, "ωB97M-V against r²SCAN+rVV10": {"on_each_member's_sign": {"agree": 3, "disagree": 0}, "on_each_pair's_order": {"agree": 2, "disagree": 0, "too_close_to_tell": 1}, "mean_difference": -0.0333, "mean_absolute_difference_as_percent_of_the_mean_size": 6.0, "mean_absolute_difference_in_changes_between_members_as_percent_of_their_mean_size": 7.1}}}]}